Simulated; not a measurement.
{"formula": "ZnMn2O8", "space_group": "P-3", "property": "Bader charges", "method": {"name": "r²SCAN+rVV10, with Bader's analysis of the density", "program": "our DFT code", "known_error": "In our tests on over 100 crystals, our DFT code's and VASP's mean charges of an element differed by 0.01 e in the median, and by about 0.3 e at most, in perchlorates, where our DFT code's match a calculation with all the electrons."}, "notes": ["Sites are numbered by element in the order of the structure's list, and are given only where an element's atoms differ by 0.05 e or more.", "A Bader charge is not an oxidation state: in a salt it's usually smaller, and in an alloy it also counts how the atoms share the space.", "Our own script averages the atoms' charges, and gives any maximum of the density on a bond between two like atoms of a non-metal or metalloid to those atoms.", "The remaining notes are on the crystal's structure and ground state.", "The gap of an oxide of Zn, Cd, In or tetravalent Sn in r²SCAN+rVV10 is often half the real one."], "values": {"mean_charges_e": {"Zn": 1.52, "Mn": 2.1, "O": -0.72}, "charges_of_unlike_sites_e": {"O1": -0.56, "O2": -0.77}, "mean_basin_volumes_Å3": {"Zn": 8.1, "Mn": 7.1, "O": 14.9}}, "structure": {"cell": {"a": 4.976, "c": 6.825}, "sites": [["Zn", "1a", 0, 0, 0], ["Mn", "2d", "1/3", "2/3", 0.2538], ["O", "2d", "1/3", "2/3", 0.4828], ["O", "6g", 0.0425, 0.3495, 0.1747]], "relaxed_in": "r²SCAN+rVV10", "starting_structure": "a guess, made by putting other elements into another crystal's structure, and relaxing or resizing it with learned potentials"}, "ground_state": {"method": "r²SCAN+rVV10", "program": "our DFT code", "energy_above_hull_meV_per_atom": 240, "magnetic_order": "none"}, "notes_on_the_results": {"notes": ["The basins leave out 3% of the cell, where the density is under 0.001 electrons per bohr³."]}, "run_times": {"this_property": ["Our DFT code, r²SCAN+rVV10 single point with Bader charges (11 atoms, 288 k-points): 20 s on 4 vCPUs (AMD EPYC)."]}}